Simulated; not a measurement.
{"property": "nucleation of a metal on a surface: a small cluster, flat against heaped", "metal": "Cu", "atoms": 6, "substrate": "Si(100)-(2×1), with one NH₂ and one H on each dimer, and every NH₂ on the same side of the row", "series": ["Cu clusters on Si(100)-(2×1), with one NH₂ and one H on each dimer, and every NH₂ on the same side of the row, by the number of atoms", "Clusters of 6 atoms on Si(100)-(2×1), with one NH₂ and one H on each dimer, and every NH₂ on the same side of the row, by the metal", "Clusters of 6 Cu atoms, by the substrate"], "slab": "The slab was cut from the bulk crystal, with 7 atomic layers and an H-capped back. The lowest 2 layers and their H are held. The top's arrangement is the lowest in DFT of several that annealing with the learned potential PET-MAD-S proposed. Its cell has 88 atoms.", "method": "Plane-wave PAW DFT, with a dipole correction, a 2×2 k-mesh shifted off Γ and 0.03 eV of Gaussian smearing, from which the energies are extrapolated to none. r²SCAN+rVV10 (cutoff 510 eV) chose the structures. PBEsol (510 eV) and rev-vdW-DF2 (510 eV) relaxed those again wherever they give a value, with no wider search. All are on r²SCAN+rVV10's lattice. HSE06+D3(BJ) (510 eV) gives single points on r²SCAN+rVV10's structures. In the DFT code each final energy had a search for lower electronic states with collinear spins, which doesn't try every magnetic order. There is no spin–orbit, zero-point or thermal term, and no vibrations were calculated. The free atom is in each method's lowest state, which needn't be the real atom's.", "search": "The learned potentials PET-MAD-S v1.6.0 and PET-OMat-S v1.0.0 (with D3) and a third one relaxed 610 random, grown and altered starts, some of them as deep as the lone adatom, and any that split or came within 4.3 Å of its periodic image was dropped. r²SCAN+rVV10 at 450 eV on a 1×1 k-mesh shifted off Γ began to relax 30 of their low structures, and went on with 8, of which 5 had the full settings. A potential also chose some of the relaxations' steps, but every structure here ends on DFT's own forces (at most 0.06 eV/Å, or 0.08 in the other relaxed methods).", "definitions": "A cluster is heaped if an atom sits on top of others, or stands over 1.2 Å above one and clearly further from the slab, so an upright one counts. Any other is called flat, and can be tilted, puckered or even three-dimensional. Either may be a saddle. One under which a bond of the slab has parted counts apart, as reacted. Reactions, alloying and defects weren't searched for. But for their difference, the energies are of the lower of flat and heaped, and a positive binding is a gain.", "known_errors": "This method missed our own marks against measurements. In r²SCAN+rVV10, dimers' binding on metals had a median error of 47% (0.09 eV; always guessing the measured median gives 34%), too strong in 6 of 14, with the right sign in 10 of 11 changes over 0.1 eV. Lone atoms' binding, nearly all on metals, had a median error of 26% (0.53 eV; always guessing the measured median gives 15%), too strong in 21 of 26, with the right sign in 48 of 62 changes over 0.1 eV. Whether the flat cluster of six is the lower gave the observed wetting in 50 of 59 pairs, and wrongly said 'wets' in 9 and 'does not wet' in 0, while guessing that metals alone are wetted gets 50. No nitride, silica or passivated face was among these. A search of twice the effort from another seed, on 25 random pairs of this sort, ended over 0.1 eV lower for 8 of 129 structures and as much higher for 1 (by at most 1.2 eV, or 11% of that one's binding against free atoms). It found 6 forms that the first hadn't, and missed 3. With a denser mesh (and a metal one layer thicker) or a wider sheet, the binding per atom of 12 clusters of four against free atoms moved by at most 0.09 eV (2%). Heaped less flat moved by at most 0.11 eV (10% of its mean size), but for one case whose new search missed the lowest heap, by 2.0 eV.", "doubts": ["Some of these results are doubtful; see the notes after them."], "note": "Its flat form's atoms differ in height by 1.6 Å, so that form isn't a level layer.", "energies_eV": {"heaped less flat, for the whole cluster (positive if flat is lower)": {"r²SCAN+rVV10": -0.45, "PBEsol": -0.26, "rev-vdW-DF2": -0.45, "HSE06+D3(BJ)": -0.49}, "binding per atom, against lone adatoms": {"r²SCAN+rVV10": 0.73, "PBEsol": 0.53, "rev-vdW-DF2": 0.78, "HSE06+D3(BJ)": 0.77}, "binding of the last atom, against a lone adatom": {"r²SCAN+rVV10": 0.84, "PBEsol": 0.56, "rev-vdW-DF2": 0.89}, "energy per atom over the bulk metal": {"r²SCAN+rVV10": 1.12, "PBEsol": 0.95, "rev-vdW-DF2": 1.0}, "binding per atom, against free atoms": {"r²SCAN+rVV10": 3.01, "PBEsol": 3.13, "rev-vdW-DF2": 2.6, "HSE06+D3(BJ)": 2.55}, "binding against two clusters, of 4 and 2 atoms": {"r²SCAN+rVV10": 1.1, "PBEsol": 0.83, "rev-vdW-DF2": 0.93, "HSE06+D3(BJ)": 1.04}, "binding against two clusters, of 3 and 3 atoms": {"r²SCAN+rVV10": 0.77, "PBEsol": 0.38, "rev-vdW-DF2": 0.62}}, "agreement_on_the_sign": {"heaped less flat, for the whole cluster (positive if flat is lower)": "all 4 methods agree", "binding per atom, against lone adatoms": "all 4 methods agree"}, "reacted_over_the_lowest_intact_in_r²SCAN+rVV10_eV": -1.21, "structures_in_r²SCAN+rVV10": {"surface_cell_ang": [[10.87, 0.0], [0.0, 10.87]], "flat": {"shape": "three-dimensional", "raised_atoms": 0, "distances_between_neighbours_ang": [2.3, 2.34, 2.44, 2.44, 2.45, 2.49, 2.51, 2.82], "each_atom's_nearest_in_the_slab_ang": ["H 1.74, Si 2.36, Si 2.43", "H 1.79, Si 2.55", "N 2.14, Si 2.32", "H 1.77, Si 2.32, Si 2.42", "Si 2.49, Si 2.52, Si 2.55, Si 2.78", "N 2.09, N 2.12"], "heights_over_the_clean_slab's_highest_atom_but_H_ang": [-0.83, -0.62, -0.75, -0.77, -2.01, -0.37], "largest_move_of_a_slab_atom_but_H_ang": 0.88, "bader_charge_e": 0.11, "atoms'_Hirshfeld_moments_muB": [0.0, 0.0, 0.0, 0.0, 0.0, 0.0], "moment_of_the_cell_muB": 0.0, "highest_filled_and_lowest_empty_level_on_the_mesh_from_the_vacuum_eV": [-3.16, -2.73], "binding_within_the_cluster_lifted_off_and_frozen_eV": 9.96, "binding_of_that_frozen_cluster_to_the_slab_eV": 7.68, "distance_to_its_periodic_image_ang": 6.4, "atoms_from_its_middle_ang": ["Cu -2.92 -1.35 0.06", "Cu -0.76 -0.22 0.27", "Cu 1.67 -0.03 0.14", "Cu 0.49 1.95 0.12", "Cu 2.57 2.33 -1.12", "Cu -1.05 -2.68 0.52"], "nearest_slab_atoms_ang": ["H -4.52 -1.83 0.57", "H 0.34 3.61 0.71", "H -2.13 0.86 0.65", "N 0.92 -2.74 1.23", "N -1.88 -4.60 0.89", "N 3.61 0.23 1.01", "Si 0.21 4.07 -0.79", "Si 2.20 -0.67 -2.02", "Si -3.38 -0.52 -2.10", "Si -0.68 2.16 -1.98", "Si -5.17 -1.45 -0.84", "Si 4.91 2.10 -1.93", "Si 1.27 -2.40 -0.53", "Si 3.99 0.28 -0.75", "Si -2.51 1.28 -0.82", "Si 3.44 3.48 -3.23", "Si -0.51 -3.26 -1.91", "H 1.01 -1.95 1.86", "H 3.52 1.12 1.50", "H -2.87 -4.55 1.10", "H -1.44 -5.17 1.60", "Si 2.05 4.93 -1.95", "Si -1.50 -5.10 -0.80", "H 1.37 -3.56 1.62", "H 4.13 -0.44 1.56", "Si 0.74 0.75 -3.27"]}, "heaped": {"shape": "three-dimensional", "raised_atoms": 3, "distances_between_neighbours_ang": [2.32, 2.33, 2.37, 2.38, 2.39, 2.4, 2.41, 2.52, 2.54, 2.57], "each_atom's_nearest_in_the_slab_ang": ["N 2.10, N 2.10", "Si 2.29, Si 2.33, Si 2.39", "Si 2.27, Si 2.32, Si 2.35", "H 1.69, Si 2.40, Si 2.56", "H 1.72, Si 2.55", "N 2.06, H 2.34"], "heights_over_the_clean_slab's_highest_atom_but_H_ang": [0.07, -2.04, -1.99, -0.46, -0.1, -0.01], "largest_move_of_a_slab_atom_but_H_ang": 0.4, "bader_charge_e": -0.01, "atoms'_Hirshfeld_moments_muB": [0.0, 0.0, 0.0, 0.0, 0.0, 0.0], "moment_of_the_cell_muB": 0.0, "highest_filled_and_lowest_empty_level_on_the_mesh_from_the_vacuum_eV": [-2.94, -2.76], "binding_within_the_cluster_lifted_off_and_frozen_eV": 11.13, "binding_of_that_frozen_cluster_to_the_slab_eV": 6.96, "distance_to_its_periodic_image_ang": 6.7, "atoms_from_its_middle_ang": ["Cu 1.85 0.32 0.83", "Cu 0.69 0.51 -1.28", "Cu -1.05 -1.11 -1.24", "Cu 0.68 2.32 0.30", "Cu -0.67 0.20 0.66", "Cu -1.50 -2.23 0.74"], "nearest_slab_atoms_ang": ["H 1.03 3.95 0.58", "H -1.90 1.39 0.69", "N -1.60 -4.29 0.79", "N 3.86 0.92 0.80", "N 1.72 -1.77 0.89", "Si -1.49 -1.57 -3.42", "Si 1.17 1.09 -3.45", "Si -0.06 -3.05 -2.02", "Si 2.69 -0.34 -2.13", "H 0.76 -1.86 1.24", "Si -3.02 -0.15 -2.09", "Si -0.28 2.55 -2.06", "Si 0.64 4.40 -0.90", "H 3.83 1.91 1.02", "H -0.94 -4.60 1.50", "Si -2.12 1.65 -0.86", "H 4.45 0.47 1.49", "H -2.49 -4.73 1.03", "H 2.34 -2.36 1.46", "Si 1.82 -2.15 -0.87", "H -4.38 -1.51 0.51", "Si -1.07 -4.82 -0.87", "Si 4.43 0.59 -0.89"]}, "reacted": {"shape": "three-dimensional", "distances_between_neighbours_ang": [2.38, 2.39, 2.41, 2.42, 2.42, 2.45, 2.6, 2.71], "each_atom's_nearest_in_the_slab_ang": ["Si 2.38, Si 2.38, Si 2.49, Si 2.49, Si 2.50, Si 2.64", "Si 2.31, H 2.54, Si 2.63", "N 2.06", "N 2.02, Si 2.30", "Si 2.28, Si 2.41, Si 2.44, Si 2.63", "Si 2.34, Si 2.43, Si 2.50, Si 2.60"], "heights_over_the_clean_slab's_highest_atom_but_H_ang": [-2.92, -0.91, -1.64, -0.7, -2.62, -2.86], "slab_bonds_parted": {"Si–Si": 3}, "largest_move_of_a_slab_atom_but_H_ang": 2.81, "atoms'_Hirshfeld_moments_muB": [0.0, 0.0, 0.0, 0.0, 0.0, 0.0], "moment_of_the_cell_muB": 0.0, "highest_filled_and_lowest_empty_level_on_the_mesh_from_the_vacuum_eV": [-3.8, -2.93], "distance_to_its_periodic_image_ang": 6.6, "atoms_from_its_middle_ang": ["Cu 0.36 -1.48 -0.98", "Cu -0.28 -0.36 1.03", "Cu -1.48 -2.37 0.30", "Cu 1.73 0.97 1.24", "Cu 0.72 2.40 -0.68", "Cu -1.05 0.84 -0.92"], "nearest_slab_atoms_ang": ["N 3.65 0.53 1.70", "N -1.85 -4.04 1.44", "Si 0.29 3.89 0.99", "Si -0.33 1.80 1.86", "Si -2.44 1.13 0.94", "Si -2.87 -0.87 -0.88", "Si 2.72 -1.23 -1.01", "Si 1.27 0.46 -2.01", "Si -1.40 2.91 -2.14", "Si 2.35 4.19 -0.99", "H 3.59 -0.12 2.47", "Si 0.00 -3.94 -1.11", "Si 1.79 -3.09 0.26", "H -1.22 -3.92 2.24", "Si -1.57 -2.43 -2.26", "H 0.99 -2.15 2.31", "H 4.18 1.34 2.02", "Si -0.10 -1.01 -3.53", "H -2.79 -4.16 1.79", "Si -1.24 -5.32 0.29", "H -3.08 0.20 1.92", "Si 4.39 -0.16 0.19", "H -4.43 -2.22 1.70", "N 1.43 -2.99 1.96", "Si -4.74 -1.87 0.28", "Si -2.79 1.69 -3.66", "H 1.31 4.47 1.93"]}}, "states_in_HSE06+D3(BJ)": {"flat": {"moment_of_the_cell_muB": 0.0, "highest_filled_and_lowest_empty_level_on_the_mesh_from_the_vacuum_eV": [-3.11, -2.56]}, "heaped": {"moment_of_the_cell_muB": 0.0, "highest_filled_and_lowest_empty_level_on_the_mesh_from_the_vacuum_eV": [-2.85, -2.55]}, "clean slab": {"band_edges_from_the_vacuum_on_a_2x2_mesh_through_Gamma_eV": [-4.75, -3.05]}, "D3's_part_of_heaped_less_flat_which_can_jump_with_coordination_eV": 0.05}, "lone_adatom": {"binding_against_the_free_atom_eV": {"r²SCAN+rVV10": 2.29, "PBEsol": 2.61, "rev-vdW-DF2": 1.82, "HSE06+D3(BJ)": 1.79}, "in_r²SCAN+rVV10": {"each_atom's_nearest_in_the_slab_ang": ["Si 2.39, Si 2.41, Si 2.42, Si 2.43, Si 2.44, Si 2.70"], "heights_over_the_clean_slab's_highest_atom_but_H_ang": [-2.91], "largest_move_of_a_slab_atom_but_H_ang": 0.17, "bader_charge_e": -0.07, "atoms'_Hirshfeld_moments_muB": [0.2], "moment_of_the_cell_muB": 1.0, "highest_filled_and_lowest_empty_level_on_the_mesh_from_the_vacuum_eV": [-3.21, -3.06]}}, "free_atom's_unpaired_electrons": {"r²SCAN+rVV10": 1.0, "PBEsol": 1.0, "rev-vdW-DF2": 1.0, "HSE06+D3(BJ)": 1.0}, "bulk_metal_cohesive_energy_eV": {"r²SCAN+rVV10": 4.14, "PBEsol": 4.08, "rev-vdW-DF2": 3.6}, "clean_slab_in_r²SCAN+rVV10": {"band_edges_from_the_vacuum_on_a_2x2_mesh_through_Gamma_eV": [-4.46, -3.2]}, "other_runs": "Those of the lone adatom, the clean slab and the other references are in this pair's record of two atoms, and each smaller cluster's in its own.", "notes_on_the_results": {"doubts": ["The lone adatom lies 2.9 Å below the slab's highest atom but H, and so in the surface or a hollow of it.", "An atom of the flat cluster of 5 lies 0.8 Å below the slab's highest atom but H, and so in the surface or a hollow of it.", "Under the heaped cluster of 5, a slab atom over 4.5 Å away moved by 1.0 Å, so its energy may include a change of the surface itself.", "An atom of the heaped cluster of 5 lies 2.0 Å below the slab's highest atom but H, and so in the surface or a hollow of it.", "An atom of the flat cluster lies 2.0 Å below the slab's highest atom but H, and so in the surface or a hollow of it.", "An atom of the heaped cluster lies 2.0 Å below the slab's highest atom but H, and so in the surface or a hollow of it.", "In r²SCAN+rVV10 the lone adatom has sunk into the surface, while 4 of the 6 atoms of the cluster that the energies use lie over 1.5 Å higher. So its bindings against lone adatoms include the cost of bringing those up, and don't say how atoms bind when they meet on top of the surface.", "With 6 Cu a learned potential gave a lower structure that came too near its periodic image, such as an endless chain, so a larger cell may hold a lower and longer shape.", "With 2, 3, 4, 5 and 6 Cu a reacted structure lies lower in r²SCAN+rVV10, so the intact ones that the energies use are only metastable."]}, "run_times": ["relaxations with a learned potential, and not DFT, 5 runs (94 atoms): 1 to 45 s each on one shared H100.", "search for a cluster's structures on the learned potential PET-MAD-S v1.6.0 (94 atoms): 1,162 s on 8 vCPUs (AMD EPYC).", "search for a cluster's structures on the learned potential PET-OMat-S v1.0.0 (94 atoms): 828 s on 8 vCPUs (AMD EPYC).", "r²SCAN+rVV10 points of a first look at a cluster, in the DFT code, 11 runs (94 atoms): 77 to 165 s each on 8 vCPUs (AMD EPYC, AMD EPYC 9755, Intel Xeon).", "r²SCAN+rVV10 points of a first look at a cluster (first steps chosen on PET-MAD-S v1.6.0, corrected to them), in the DFT code, 10 runs (94 atoms): 69 to 434 s each on 8 vCPUs (AMD EPYC, AMD EPYC 9755, Intel Xeon).", "r²SCAN+rVV10 points of a first look at a cluster (first steps chosen on PET-OMat-S v1.0.0, corrected to them), in the DFT code, 9 runs (94 atoms): 66 to 357 s each on 8 vCPUs (AMD EPYC, AMD EPYC 9755, Intel Xeon).", "r²SCAN+rVV10 points that relax a cluster, in the DFT code, 4 runs (94 atoms): 73 to 220 s each on 8 vCPUs (AMD EPYC 9755, Intel Xeon).", "r²SCAN+rVV10 points that relax a cluster (first steps chosen on PET-MAD-S v1.6.0, corrected to them), in the DFT code, 2 runs (94 atoms): 40 to 63 s each on 8 vCPUs (AMD EPYC 9755, Intel Xeon).", "r²SCAN+rVV10 points that relax a cluster, with the search for lower states, in the DFT code, 2 runs (94 atoms): 377 to 913 s each on 16 vCPUs (Intel Xeon, Intel Xeon 6975P-C).", "r²SCAN+rVV10 points that relax a cluster, with the search for lower states (first steps chosen on PET-MAD-S v1.6.0, corrected to them), in the DFT code, 2 runs (94 atoms): 489 to 1,306 s each on 16 vCPUs (AMD EPYC, Intel Xeon).", "search for a cluster's structures at the lone adatom's depth, on the learned potential PET-MAD-S v1.6.0 (94 atoms): 199 s on 16 vCPUs (AMD EPYC).", "search for a cluster's structures at the lone adatom's depth, on the learned potential PET-OMat-S v1.0.0 (94 atoms): 221 s on 16 vCPUs (AMD EPYC).", "r²SCAN+rVV10 points that relax a cluster (first steps chosen on PET-OMat-S v1.0.0, corrected to them), in the DFT code (94 atoms): 31 s on 8 vCPUs (Intel Xeon).", "r²SCAN+rVV10 points that relax a cluster, with the search for lower states (first steps chosen on PET-OMat-S v1.0.0, corrected to them), in the DFT code (94 atoms): 433 s on 16 vCPUs (Intel Xeon).", "PBEsol points that relax a cluster, with the search for lower states, in the DFT code (94 atoms): 233 s on 16 vCPUs (Intel Xeon 6975P-C).", "rev-vdW-DF2 points that relax a cluster, with the search for lower states, in the DFT code (94 atoms): 461 s on 16 vCPUs (Intel Xeon).", "HSE06+D3(BJ) single point of a cluster on its slab, with the search for lower states, in the DFT code, 2 runs (94 atoms): 2,190 to 2,196 s each on 32 vCPUs (AMD EPYC 9755).", "r²SCAN+rVV10 single points of a cluster lifted off its slab, with the search for lower states, in the DFT code, 2 runs (6 atoms): 114 to 234 s each on 8 vCPUs (Intel Xeon).", "PBEsol points that relax a cluster, with the search for lower states (first steps chosen on PET-MAD-S v1.6.0, corrected to them), in the DFT code (94 atoms): 170 s on 16 vCPUs (AMD EPYC).", "rev-vdW-DF2 points that relax a cluster, with the search for lower states (first steps chosen on PET-MAD-S v1.6.0, corrected to them), in the DFT code (94 atoms): 522 s on 16 vCPUs (Intel Xeon)."]}